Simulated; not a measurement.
{"film": "amorphous In–Ga–Sn oxide (In:Ga:Sn = 1:1:1)", "defect": "an oxygen vacancy", "series": "Oxygen vacancies in amorphous In–Ga–Sn oxide (In:Ga:Sn = 1:1:1), from site to site", "method": "Plane-wave PAW DFT in our DFT code, at the one k-point (¼, ¼, ¼) and at the film's own fixed lattice. r²SCAN found the structures, with the middle of a smooth cutoff at 330 eV in the searches and then at 540 eV. HSE06, DD-PBE0 and HISS are single points at those structures, at 510 eV. DD-PBE0 has 1/ε∞ = 0.269 of exact exchange, by the film's calculated ε∞, and HISS is a double range-separated hybrid. An even number of electrons was relaxed without spin, and then tested for a lower magnetic state in r²SCAN, but in the hybrids only at saddles with a narrow gap. \"HSE06, relaxed\" is no single point, but has each structure converged again in HSE06. At each charge DFT relaxed starting structures about the site, and for a full shell that stayed there a learned potential proposed more. The lowest form at the site was taken, which needn't be the lowest in the cell. Where hops were searched, it then settled, step by step, into any lower minimum that it reaches with its electrons kept, either over less than 0.2 eV or, if that minimum is no hop away, by a way no higher than its lowest hop. Values are for the settled form unless they say otherwise. A vacancy lies at that O site of the perfect film which is left over when all O are matched to those by the least movement, so it can move while trapped electrons stay on some of the same metals. An ionised one often settles at another site, and its main level then includes that move. Annealing, which wasn't done, would let an ionised one find lower sites and the glass close up further about it, and so raise its levels. Where no other start held two electrons, some moved metals or an O by 1 to 3 Å to make room for them, and how fast such a form arises is unknown. A hop moves an O or H by over 1.5 Å to another site, or changes what an H is bonded to. It keeps any trapped electrons at every minimum and saddle on its way, and in r²SCAN has a barrier back of at least 0.15 eV. Its barrier is r²SCAN's highest saddle over the start, with no zero-point energy or correction for images. Where it has several, those within 0.1 eV of that one were tested too, and some lower ones, as where its prefactor is large. Its rate adds the waiting time over any of them that lengthens the wait by a quarter or more in some method. An untested one may still be the slowest. A rate is along that one way, and counts no time in any minimum but the start. A hop's end may fall further. A single hop may be undone, so these aren't the activation energies of diffusion. Climbing-image nudged elastic bands (NEBs) ran towards the likeliest neighbouring minima. A saddle was sought at each hump, and any that converged was relaxed down both sides, until saddles, or NEBs with no hump, joined the two ends, or a few rounds had run. The lowest hops found are given, with each sort of end in turn. Rates are from harmonic transition-state theory with quantum modes and no thermal expansion, times Skodje and Truhlar's tunnelling factor for a parabolic barrier. A prefactor is one saddle's rate divided by exp(−barrier/kT), so it includes the zero-point energy, which the barrier leaves out. Every method's rate has r²SCAN's prefactor, in which any other mode within 15 cm⁻¹ of zero counts as 15. The modes are the whole cell's, at the lower cutoff. Structures and charges are r²SCAN's. A metal counts as bonded to O and to H within 2.65 and 2.45 Å for In, 2.35 and 2.2 Å for Ga and 2.6 and 2.35 Å for Sn. A bond to O is broken or made if it passes that by 0.15 Å on both sides. Coordinates are in Å from the O, the vacant site, the H or the middle of two H.", "film's_making": "The film is modelled by 6 cubic and periodic cells of 152 atoms, with no surface and no hydrogen of their own. They're fully oxidised (In at +3, Ga at +3, Sn at +4), so no cation dopes them, and they have no carriers. A learned potential cooled each from a melt, at 30 K/ps from 1,900 to 700 K, at no pressure. Its cations began mixed at random, and cells so small can't show whether they would separate. r²SCAN relaxed the cells to zero pressure, though a cube keeps a shear stress, mostly of 1 to 2 GPa, and aged them: it put a vacancy (neutral, and +2) or a proton at each O, or a hydride beside each metal atom, relaxed, undid that and relaxed again, and kept forms that were over 0.04 eV lower with no O–O or metal–metal bond. A wider search can still find lower ones. A sputtered or ALD film isn't made so, and its structure may differ.", "known_errors": "A random sample of defects was repeated, across some tens of amorphous oxides of In or Sn with various other cations. At the same structures, 55 r²SCAN barriers differed in VASP by 0.04 eV (root mean square; 5% of their mean). Against the RPA at the same structures, 227 barriers differed by 14% of their mean in r²SCAN, 8% in HSE06, 7% in DD-PBE0 and 18% in HISS (root mean squares). On average r²SCAN's were 7% lower, and HISS's 7% higher. The following tests are of the same methods in amorphous In–Ga–Zn oxides, and not in this film. At 34 sites r²SCAN's search was repeated with twice the effort and another seed. Of their 50 lowest barriers, 37 stayed within 0.05 eV. The rest moved by a median of 24%, and three several-fold, mostly as the defect began in another form. At the full cutoff and with opposite finite differences, 12 hops' r²SCAN prefactors moved by 0.08 of a decade (root mean square; 20%), but the harmonic approximation itself wasn't tested. Converged again in cells eight times as large, in r²SCAN at the lower cutoff, 61 barriers moved by 0.10 eV (root mean square; 12% of their mean), and most where the defect rearranges the film widely. Nine more had saddles whose filled level lay over r²SCAN's conduction edge or within 0.3 eV of it, and at least four of those ionised. Even with their electrons kept at the defect, the nine fell by 25% on average (17% in HSE06 at those structures), and two by over 75%. ", "lab_check": "Nothing that this method gives for defects in this film has been checked against measurements. Against six measured amorphous oxides with Sn or Mg, HSE06's gaps were on average 31% too narrow, and HISS's and DD-PBE0's 12 and 15% off (root mean squares). What follows is of the same method in oxides of In, Ga and Zn alone. We found no measured barrier or rate that is known to be this defect's, so these values are unchecked. Models of films' anneals and transistors' drift that were built on like calculations have missed their tests against measurements.", "cell": {"atoms": "In19 Ga19 Sn19 O95", "side_Å": 12.4, "film's_density_g/cm³": 6.24}, "site": "cell 4, site 117 (InGaSn), an O that was chosen at random, apart from its cell's others", "charges": [{"charge": "+2", "start": {"vacant_O_site_in_the_perfect_film,_which_isn't_the_chosen_one": {"its_metals_(and_how_many_O_each_has)": "Ga at 1.79 Å (4 O), Ga at 1.86 Å (4 O), In at 2.29 Å (6 O)", "Bader_charge_e": -1.29, "electron's_potential_energy_over_the_mean_at_O_eV": 0.52}}, "search": "23 relaxations at neighbouring places, 65 NEBs and 68 saddles", "hops": [{"hop": "the vacancy moves", "saddles_on_the_way": 3, "at_the_highest": "a rearrangement on the way", "film's_change": {"furthest_move": "O by 1.86 Å", "move_over_0.5_Å": "6 O, 1 In and 2 Ga", "bonds_broken": "2 In–O, 4 Ga–O and 4 Sn–O", "bonds_made": "2 In–O, 2 Ga–O and 1 Sn–O"}, "saddle": {"its_unstable_mode_moves_most": "O", "moving_O's_metals": "Ga at 1.86 Å (4 O), In at 2.10 Å (5 O)", "atoms_within_3.5_Å_of_the_moving_O_xyz": "O 0.00 0.00 0.00; Ga -1.82 0.05 -0.41; In 0.84 -1.81 -0.66; O -2.36 -0.55 1.31; Sn 0.98 1.12 2.33; O 2.41 -0.27 -1.36; Sn 0.92 0.60 -2.57; O 2.48 -0.12 1.52; O 0.18 -1.22 -2.71; O -2.25 1.83 -0.74; O 0.01 -2.81 1.14; O -2.37 -1.23 -1.59; Sn -0.99 -1.65 2.44; O 0.78 2.47 -1.74; O 1.69 2.55 1.14; In 3.04 1.30 0.08; O -0.96 1.90 2.56; Ga -1.11 2.61 -1.90; O 0.46 -0.56 3.40", "imaginary_wavenumber_cm⁻¹": 104}, "end": {"metals_about_the_emptied_site": "InSn2"}, "end_over_the_start_eV": {"r²SCAN": 0.85, "HSE06": 0.7, "DD-PBE0": 0.67, "HISS": 0.43, "HSE06, relaxed": 0.69}, "barrier_eV": {"r²SCAN": 1.03, "HSE06": 0.97, "DD-PBE0": 0.96, "HISS": 0.8, "HSE06, relaxed": 0.98}, "barrier's_range_across_methods": {"eV": 0.23, "percent_of_their_mean": 25}, "zero-point_change_eV": 0.02, "rates": {"100 °C": {"prefactor_THz": 2.2, "log10_of_the_rate_per_second": {"r²SCAN": -1.6, "HSE06": -0.8, "DD-PBE0": -0.6, "HISS": 1.5, "HSE06, relaxed": -0.8}, "range_in_decades": 3.2}, "250 °C": {"prefactor_THz": 2.8, "log10_of_the_rate_per_second": {"r²SCAN": 2.5, "HSE06": 3.1, "DD-PBE0": 3.2, "HISS": 4.7, "HSE06, relaxed": 3.0}, "range_in_decades": 2.3}, "400 °C": {"prefactor_THz": 3.1, "log10_of_the_rate_per_second": {"r²SCAN": 4.7, "HSE06": 5.2, "DD-PBE0": 5.3, "HISS": 6.5, "HSE06, relaxed": 5.2}, "range_in_decades": 1.7}}}, {"hop": "the vacancy moves", "saddles_on_the_way": 2, "film's_change": {"furthest_move": "O by 2.17 Å", "move_over_0.5_Å": "7 O, 2 Sn and 1 In", "bonds_broken": "2 In–O, 1 Ga–O and 2 Sn–O", "bonds_made": "1 In–O, 2 Ga–O and 2 Sn–O"}, "saddle": {"its_unstable_mode_moves_most": "O", "moving_O's_metals": "Ga at 1.77 Å (4 O), Sn at 1.93 Å (6 O)", "atoms_within_3.5_Å_of_the_moving_O_xyz": "O 0.00 0.00 0.00; Ga -1.50 0.79 -0.51; Sn 1.83 -0.09 -0.61; O -2.85 -0.32 0.15; O 1.15 -0.75 2.63; O 2.08 -2.14 -0.34; O 1.32 -0.36 -2.70; O 1.99 1.99 -1.17; O -1.57 1.60 -2.21; O -1.82 1.18 2.41; O 3.18 0.43 0.82; O -2.44 2.24 0.18; O 1.10 2.51 2.02; In 0.54 -3.39 0.17; O -1.49 -3.08 0.63", "imaginary_wavenumber_cm⁻¹": 68}, "end": {"metals_about_the_emptied_site": "InGaSn"}, "end_over_the_start_eV": {"r²SCAN": 0.88, "HSE06": 0.9, "DD-PBE0": 0.91, "HISS": 0.95, "HSE06, relaxed": 0.87}, "barrier_eV": {"r²SCAN": 1.16, "HSE06": 1.08, "DD-PBE0": 1.08, "HISS": 1.03, "HSE06, relaxed": 1.04}, "barrier's_range_across_methods": {"eV": 0.13, "percent_of_their_mean": 12}, "zero-point_change_eV": -0.02, "rates": {"100 °C": {"prefactor_THz": 180.0, "log10_of_the_rate_per_second": {"r²SCAN": -1.4, "HSE06": -0.3, "DD-PBE0": -0.3, "HISS": 0.4, "HSE06, relaxed": 0.2}, "range_in_decades": 1.7}, "250 °C": {"prefactor_THz": 200.0, "log10_of_the_rate_per_second": {"r²SCAN": 3.2, "HSE06": 3.9, "DD-PBE0": 3.9, "HISS": 4.4, "HSE06, relaxed": 4.2}, "range_in_decades": 1.2}, "400 °C": {"prefactor_THz": 210.0, "log10_of_the_rate_per_second": {"r²SCAN": 5.7, "HSE06": 6.3, "DD-PBE0": 6.3, "HISS": 6.6, "HSE06, relaxed": 6.5}, "range_in_decades": 1.0}}}, {"hop": "the vacancy moves", "saddles_on_the_way": 4, "film's_change": {"furthest_move": "O by 2.03 Å", "move_over_0.5_Å": "4 O, 1 Sn and 2 Ga", "bonds_broken": "2 In–O, 3 Ga–O and 1 Sn–O", "bonds_made": "2 In–O, 2 Ga–O and 1 Sn–O"}, "saddle": {"its_unstable_mode_moves_most": "O", "moving_O's_metals": "Sn at 1.98 Å (6 O), In at 2.01 Å (5 O)", "atoms_within_3.5_Å_of_the_moving_O_xyz": "O 0.00 0.00 0.00; Sn 0.39 1.46 -1.27; In 0.45 -1.95 -0.20; O -1.67 1.95 -1.20; O 2.42 1.27 -0.94; O -1.37 -2.19 1.45; In 1.34 1.59 2.15; O 0.70 2.94 0.42; Ga -2.82 1.30 0.15; O 0.85 0.25 -3.06; O -1.89 2.09 1.54; O 1.48 -0.39 2.94; Ga -2.36 -0.92 2.39", "imaginary_wavenumber_cm⁻¹": 55}, "end": {"metals_about_the_emptied_site": "InGaSn"}, "end_over_the_start_eV": {"r²SCAN": 1.06, "HSE06": 1.07, "DD-PBE0": 1.08, "HISS": 1.1, "HSE06, relaxed": 1.08}, "barrier_eV": {"r²SCAN": 1.27, "HSE06": 1.33, "DD-PBE0": 1.34, "HISS": 1.4, "HSE06, relaxed": 1.33}, "barrier's_range_across_methods": {"eV": 0.13, "percent_of_their_mean": 9}, "zero-point_change_eV": -0.06, "rates": {"100 °C": {"prefactor_THz": 150.0, "log10_of_the_rate_per_second": {"r²SCAN": -3.0, "HSE06": -3.8, "DD-PBE0": -4.0, "HISS": -4.8, "HSE06, relaxed": -3.9}, "range_in_decades": 1.7}, "250 °C": {"prefactor_THz": 130.0, "log10_of_the_rate_per_second": {"r²SCAN": 1.8, "HSE06": 1.3, "DD-PBE0": 1.2, "HISS": 0.6, "HSE06, relaxed": 1.3}, "range_in_decades": 1.2}, "400 °C": {"prefactor_THz": 120.0, "log10_of_the_rate_per_second": {"r²SCAN": 4.6, "HSE06": 4.2, "DD-PBE0": 4.0, "HISS": 3.6, "HSE06, relaxed": 4.1}, "range_in_decades": 0.9}}}]}, {"charge": "0", "start": {"vacant_O_site_in_the_perfect_film,_which_isn't_the_chosen_one": {"its_metals_(and_how_many_O_each_has)": "Ga at 1.97 Å (5 O), Sn at 2.03 Å (6 O), Sn at 2.23 Å (6 O)", "Bader_charge_e": -1.31, "electron's_potential_energy_over_the_mean_at_O_eV": 0.25}, "trapped_electrons": {"of_the_highest_filled_level": "Sn with 5 O has 26% (and gains 0.82 e)"}}, "search": "20 relaxations at neighbouring places, 16 NEBs and 16 saddles", "ionising": "It can give electrons to the conduction band. In r²SCAN the lowest such way found has its top 0.03 eV over the start. That is only an upper bound, and has no rate, since the band lies well over its true edge at this k-point.", "hops": "None with a converged saddle and its electrons trapped all the way was found within about 3.5 eV, which doesn't show that there is none.", "notes": ["The search went on past any minimum in which its electrons stayed on the same two metals, or in the same lone pair of a Sn, Sb or Ge, and counted that as its own site."]}], "note_on_the_runs": "A run of rough relaxations has up to four, with the time of all and the steps of the longest.", "run_times": ["rough r²SCAN relaxations of a search, in our DFT code, 14 runs (151 atoms): 162 to 1,749 s each on 4 vCPUs (AMD EPYC, Intel Xeon).", "rough r²SCAN bands, with their saddles and descents, in our DFT code, 81 runs (151 atoms): 151 to 4,698 s each on 4 vCPUs (AMD EPYC, Intel Xeon).", "r²SCAN saddle search and single point, in our DFT code, 3 runs (151 atoms): 208 to 353 s each on 8 vCPUs (AMD EPYC, Intel Xeon).", "single points in HSE06, DD-PBE0, HISS, with the search for lower states, in our DFT code, 6 runs (151 atoms): 39 to 54 s each on one H100.", "HSE06 saddle search and single point, in our DFT code, 3 runs (151 atoms): 28 to 39 s each on one H100.", "r²SCAN relaxation and single point, in our DFT code, 4 runs (151 atoms): 166 to 363 s each on 8 vCPUs (AMD EPYC, Intel Xeon).", "HSE06 relaxation and single point, in our DFT code, 3 runs (151 atoms): 23 to 33 s each on one H100.", "the whole cell's rough r²SCAN force constants, by finite differences, in our DFT code, 5 runs (151 atoms): 144 to 158 s each on one H100.", "single points in r²SCAN, HSE06, DD-PBE0, HISS, with the search for lower states, in our DFT code, 2 runs (151 atoms): 37 to 53 s each on one H100."]}